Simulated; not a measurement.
{"formula": "PaOI3", "space_group": "C2/m", "property": "orbital make-up of the electronic states", "method": {"name": "r²SCAN+rVV10, with Löwdin's projections of the states", "program": "our DFT code", "known_error": "In our tests on 61 crystals, our DFT code and VASP agreed within 0.05 eV on a centre and 1 point on a share nine times in ten, but another choice of orbitals often changes a share by 10 to 60% of itself, and typically moves a centre by 0.1 eV, or by 0.3 for an early metal's d and 0.7 for a metal's p."}, "notes": ["Our DFT code projects the states on free atoms' orbitals, made orthogonal by Löwdin's method, and our own script averages over energy, so counts and shares are approximate.", "A shell's centre is the mean energy of the middle 80% of its filled states, over all its element's atoms, and its marks are the means around their 10% and 90% points. Its count includes its share of the bonds, so a formally empty shell has one too.", "What a shell has below the lowest energy that is counted, as in the 2s bands of N, O and F, is left out, so its count can be short.", "Energies are from the valence-band top, and states are counted down to −12 eV. A shell may have gaps between its marks, so its centre is a mean and needn't be a level. Weight in a distant band can pull a mark far out, and the centre too.", "In reality the 5f states of Pa are much changed by spin–orbit coupling and by correlation, which are left out, so their figures are only a rough guide.", "The shares of the highest filled and the lowest empty state are means over any states that are degenerate with them. Those within 0.3 eV can differ, since a flatter band nearby can outweigh that state.", "The rest of the states lies in shells that aren't named, such as most elements' outer s, or in no orbital, as between the atoms. Most metals' empty p shells aren't projected on, so their neighbours' counts and shares take in part of that weight.", "The d shell of Pa is wide enough to take in part of the neighbours' states, so its weight in the filled states can be too high.", "These states are calculated without spin–orbit coupling, which would split I 5p.", "The remaining notes are on the crystal's structure and ground state.", "Few compounds of Pa have been made, so a missing competing phase is likelier than usual.", "Where empty 5f levels set the gap, that in r²SCAN+rVV10 can be far narrower than a hybrid functional's, and we haven't tested it against measurement.", "With spin–orbit coupling a gap in r²SCAN+rVV10 is usually too narrow, so it needn't be nearer the real one than the gap without."], "structure": {"cell": {"a": 18.827, "b": 4.088, "c": 10.312, "beta": 118.77}, "sites": [["Pa", "4i", 0.1966, 0, 0.3277], ["O", "4i", 0.2764, 0, 0.5793], ["I", "4i", 0.0421, 0, 0.3266], ["I", "4i", 0.3358, 0, 0.279], ["I", "4i", 0.3819, 0, 0.9374]], "relaxed_in": "r²SCAN+rVV10", "starting_structure": "a guess, made by putting other elements into another crystal's structure, and relaxing or resizing it with learned potentials"}, "values": {"filled_shells": {"Pa 6d": {"electrons_per_atom": 2.2, "centre_eV": -3.91, "lower_mark_eV": -9.6, "upper_mark_eV": -1.1}, "Pa 5f": {"electrons_per_atom": 1.6, "centre_eV": -2.13, "lower_mark_eV": -5.1, "upper_mark_eV": -0.6}, "O 2p": {"electrons_per_atom": 4.5, "centre_eV": -4.8, "lower_mark_eV": -6.1, "upper_mark_eV": -3.1}, "I 5p": {"electrons_per_atom": 5.1, "centre_eV": -1.57, "lower_mark_eV": -2.8, "upper_mark_eV": -0.5}}, "shares_within_0.3_eV_of_the_valence_band_top_percent": {"I 5p": 90, "Pa 5f": 6, "Pa 6d": 3, "O 2p": 1, "the rest": 1}, "shares_within_0.3_eV_of_the_conduction_band_bottom_percent": {"Pa 5f": 95, "I 5p": 3, "Pa 6d": 1}, "shares_of_the_highest_filled_state_percent": {"I 5p": 85, "Pa 5f": 12, "O 2p": 2, "the rest": 1}, "shares_of_the_lowest_empty_state_percent": {"Pa 5f": 99}}, "ground_state": {"method": "r²SCAN+rVV10", "program": "our DFT code", "energy_above_hull_meV_per_atom": 0, "magnetic_order": "none"}, "run_times": {"this_property": ["Our DFT code, r²SCAN+rVV10 single point with density of states (10 atoms, 7×7×7 k-mesh, 15×15×15 k-mesh for the density of states): 3.6 min on 16 vCPUs (Intel Xeon)."]}}